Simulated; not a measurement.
{"property": "nucleation of a metal on a surface: a small cluster, flat against heaped", "metal": "Ag", "atoms": 6, "substrate": "bare RuAl(110)", "series": ["Ag clusters on bare RuAl(110), by the number of atoms", "Clusters of 6 atoms on bare RuAl(110), by the metal", "Clusters of 6 Ag atoms, by the substrate"], "slab": "The slab was cut from the bulk crystal, with 4 atomic layers. The lowest 2 are held at the bulk's places. Its cell has 64 atoms. In r²SCAN+rVV10 this slab is slightly lower with weak magnetic moments, which may be an artefact of the functional.", "method": "Plane-wave PAW DFT, with a dipole correction, a 3×3 k-mesh and 0.15 eV of Gaussian smearing, from which the energies are extrapolated to none. PBEsol (cutoff 420 eV) chose the structures. r²SCAN+rVV10 (450 eV) and RPBE (420 eV) relaxed those again wherever they give a value, with no wider search. All are on r²SCAN+rVV10's lattice. In the DFT code each final energy had a search for lower electronic states with collinear spins, which doesn't try every magnetic order. There is no spin–orbit, zero-point or thermal term, and no vibrations were calculated. The free atom is in each method's lowest state, which needn't be the real atom's.", "search": "The learned potentials PET-MAD-S v1.6.0 and PET-OMat-S v1.0.0 (with D3) and a third one relaxed 490 random, grown and altered starts, and any that split or came within 4.3 Å of its periodic image was dropped. PBEsol at 420 eV on a 2×2 k-mesh shifted off Γ began to relax 22 of their low structures, and went on with 7, of which 4 had the full settings. A potential also chose some of the relaxations' steps, but every structure here ends on DFT's own forces (at most 0.06 eV/Å, or 0.08 in the other relaxed methods).", "definitions": "A cluster is heaped if an atom sits on top of others, or stands over 1.2 Å above one and clearly further from the slab, so an upright one counts. Any other is called flat, and can be tilted, puckered or even three-dimensional. Either may be a saddle. One under which a bond of the slab has parted counts apart, as reacted. Reactions, alloying and defects weren't searched for. But for their difference, the energies are of the lower of flat and heaped, and a positive binding is a gain.", "known_errors": "This method missed our own marks against measurements. In r²SCAN+rVV10, dimers' binding on metals had a median error of 47% (0.09 eV; always guessing the measured median gives 34%), too strong in 6 of 14, with the right sign in 10 of 11 changes over 0.1 eV. Lone atoms' binding, nearly all on metals, had a median error of 26% (0.53 eV; always guessing the measured median gives 15%), too strong in 21 of 26, with the right sign in 48 of 62 changes over 0.1 eV. Whether the flat cluster of six is the lower gave the observed wetting in 50 of 59 pairs, and wrongly said 'wets' in 9 and 'does not wet' in 0, while guessing that metals alone are wetted gets 50. No nitride, silica or passivated face was among these. A search of twice the effort from another seed, on 25 random pairs of this sort, ended over 0.1 eV lower for 8 of 129 structures and as much higher for 1 (by at most 1.2 eV, or 11% of that one's binding against free atoms). It found 6 forms that the first hadn't, and missed 3. With a denser mesh (and a metal one layer thicker) or a wider sheet, the binding per atom of 12 clusters of four against free atoms moved by at most 0.09 eV (2%). Heaped less flat moved by at most 0.11 eV (10% of its mean size), but for one case whose new search missed the lowest heap, by 2.0 eV.", "doubts": ["Some of these results are doubtful; see the notes after them."], "energies_eV": {"heaped less flat, for the whole cluster (positive if flat is lower)": {"PBEsol": 0.49, "r²SCAN+rVV10": 0.55, "RPBE": 0.45}, "binding per atom, against lone adatoms": {"PBEsol": 0.31, "r²SCAN+rVV10": 0.34, "RPBE": 0.16}, "binding of the last atom, against a lone adatom": {"PBEsol": 0.47, "r²SCAN+rVV10": 0.52, "RPBE": 0.3}, "energy per atom over the bulk metal": {"PBEsol": -0.01, "r²SCAN+rVV10": 0.05, "RPBE": -0.14}, "binding per atom, against free atoms": {"PBEsol": 3.1, "r²SCAN+rVV10": 3.12, "RPBE": 2.16}, "binding against two clusters, of 4 and 2 atoms": {"PBEsol": 0.64, "r²SCAN+rVV10": 0.7, "RPBE": 0.37}, "binding against two clusters, of 3 and 3 atoms": {"PBEsol": 0.79, "r²SCAN+rVV10": 0.83, "RPBE": 0.49}}, "agreement_on_the_sign": {"heaped less flat, for the whole cluster (positive if flat is lower)": "all 3 methods agree", "binding per atom, against lone adatoms": "all 3 methods agree"}, "structures_in_PBEsol": {"surface_cell_ang": [[11.91, 0.0], [-5.95, 8.42]], "flat": {"shape": "planar", "raised_atoms": 0, "distances_between_neighbours_ang": [2.84, 2.84, 2.84, 2.85, 2.85, 2.85, 2.89, 2.91, 2.91], "each_atom's_nearest_in_the_slab_ang": ["Ru 2.75, Ru 2.75, Al 2.81", "Al 2.63, Al 2.63, Ru 2.91, Ru 2.93", "Ru 2.63, Ru 2.79, Al 2.87", "Ru 2.72, Ru 2.72, Al 2.83", "Al 2.63, Al 2.64, Ru 2.91, Ru 2.93", "Ru 2.63, Ru 2.79, Al 2.87"], "heights_over_the_clean_slab's_highest_atom_but_H_ang": [2.24, 2.06, 2.25, 2.26, 2.06, 2.25], "largest_move_of_a_slab_atom_but_H_ang": 0.14, "bader_charge_e": -1.03, "atoms'_Hirshfeld_moments_muB": [0.0, 0.0, 0.0, 0.0, 0.0, 0.0], "moment_of_the_cell_muB": 0.0, "work_function_eV": 4.1, "binding_within_the_cluster_lifted_off_and_frozen_eV": 9.25, "binding_of_that_frozen_cluster_to_the_slab_eV": 9.34, "distance_to_its_periodic_image_ang": 4.7, "atoms_from_its_middle_ang": ["Ag 0.00 -1.63 0.05", "Ag 1.44 0.81 -0.13", "Ag 2.91 -1.62 0.07", "Ag 0.00 3.26 0.07", "Ag -1.44 0.81 -0.13", "Ag -2.91 -1.63 0.07"], "nearest_slab_atoms_ang": ["Al 3.06 0.84 -2.21", "Al -3.06 0.84 -2.21", "Ru 1.57 -1.28 -2.18", "Al 0.00 0.76 -2.33", "Ru -1.57 -1.28 -2.18", "Ru -1.49 2.88 -2.17", "Ru 1.49 2.88 -2.17", "Ru 4.47 -1.32 -2.22", "Ru -4.47 -1.32 -2.22", "Al 0.00 -3.33 -2.19", "Al 0.00 5.01 -2.15", "Al -2.98 -3.46 -2.14", "Al 2.98 -3.46 -2.14"]}, "heaped": {"shape": "three-dimensional", "raised_atoms": 1, "distances_between_neighbours_ang": [2.72, 2.72, 2.73, 2.73, 2.77, 2.82, 2.82, 2.94, 2.94, 2.94], "each_atom's_nearest_in_the_slab_ang": ["Ru 2.68, Ru 2.76, Al 2.88", "Ru 2.68, Ru 2.76, Al 2.87", "Al 2.67, Ru 2.70, Ru 2.78", "Al 2.67, Ru 2.70, Ru 2.78", "Al 3.53", "Al 2.60, Al 2.62, Ru 2.91, Ru 2.91"], "heights_over_the_clean_slab's_highest_atom_but_H_ang": [2.23, 2.23, 2.19, 2.19, 3.38, 2.06], "largest_move_of_a_slab_atom_but_H_ang": 0.09, "bader_charge_e": -0.92, "atoms'_Hirshfeld_moments_muB": [0.0, 0.0, 0.0, 0.0, 0.0, 0.0], "moment_of_the_cell_muB": 0.0, "work_function_eV": 4.4, "binding_within_the_cluster_lifted_off_and_frozen_eV": 9.5, "binding_of_that_frozen_cluster_to_the_slab_eV": 8.6, "distance_to_its_periodic_image_ang": 5.6, "atoms_from_its_middle_ang": ["Ag 0.81 -2.32 -0.15", "Ag 0.81 2.32 -0.15", "Ag -2.00 1.47 -0.19", "Ag -2.00 -1.47 -0.19", "Ag -0.03 0.00 1.00", "Ag 2.41 0.00 -0.32"], "nearest_slab_atoms_ang": ["Al 3.97 0.00 -2.40", "Al 0.85 0.00 -2.42", "Al -2.09 0.00 -2.42", "Ru -0.62 2.15 -2.40", "Ru -0.62 -2.15 -2.40", "Ru 2.43 -2.07 -2.36", "Ru 2.44 2.07 -2.36", "Ru -3.58 2.12 -2.39", "Ru -3.58 -2.12 -2.39", "Al 0.94 4.18 -2.34", "Al 0.94 -4.18 -2.34"]}}, "lone_adatom": {"binding_against_the_free_atom_eV": {"PBEsol": 2.79, "r²SCAN+rVV10": 2.78, "RPBE": 2.0}, "in_PBEsol": {"each_atom's_nearest_in_the_slab_ang": ["Ru 2.65, Ru 2.65, Al 2.88"], "heights_over_the_clean_slab's_highest_atom_but_H_ang": [2.16], "largest_move_of_a_slab_atom_but_H_ang": 0.04, "bader_charge_e": -0.1, "atoms'_Hirshfeld_moments_muB": [0.0], "moment_of_the_cell_muB": 0.0, "work_function_eV": 4.45}}, "free_atom's_unpaired_electrons": {"PBEsol": 1.0, "r²SCAN+rVV10": 1.0, "RPBE": 1.0}, "bulk_metal_cohesive_energy_eV": {"PBEsol": 3.09, "r²SCAN+rVV10": 3.17, "RPBE": 2.02}, "clean_slab_in_PBEsol": {"work_function_eV": 4.78}, "other_runs": "Those of the lone adatom, the clean slab and the other references are in this pair's record of two atoms, and each smaller cluster's in its own.", "notes_on_the_results": {"doubts": ["With 6 Ag a learned potential gave a lower structure that came too near its periodic image, such as an endless chain, so a larger cell may hold a lower and longer shape.", "The program questioned the state or energy of the flat cluster of 5 in r²SCAN+rVV10 (lower_energy_magnetic_state) and the clean slab in r²SCAN+rVV10 (lower_energy_magnetic_state).", "The clean slab is magnetic in r²SCAN+rVV10, which may be an artefact, and the energies there include whatever of that magnetism the metal quenches."]}, "run_times": ["relaxations with a learned potential, and not DFT, 5 runs (70 atoms): 1 to 15 s each on one shared H100.", "search for a cluster's structures on the learned potential PET-MAD-S v1.6.0 (70 atoms): 445 s on 8 vCPUs (AMD EPYC).", "search for a cluster's structures on the learned potential PET-OMat-S v1.0.0 (70 atoms): 193 s on 8 vCPUs (Intel Xeon).", "PBEsol points of a first look at a cluster, in the DFT code, 11 runs (70 atoms): 9 to 13 s each on one H100.", "PBEsol points of a first look at a cluster (first steps chosen on PET-OMat-S v1.0.0, corrected to them), in the DFT code, 4 runs (70 atoms): 15 to 16 s each on one H100.", "PBEsol points of a first look at a cluster (first steps chosen on PET-MAD-S v1.6.0, corrected to them), in the DFT code, 7 runs (70 atoms): 15 to 22 s each on one H100.", "PBEsol points that relax a cluster, in the DFT code (70 atoms): 8 s on one H100.", "PBEsol points that relax a cluster, with the search for lower states (first steps chosen on PET-OMat-S v1.0.0, corrected to them), in the DFT code, 2 runs (70 atoms): 25 to 27 s each on one H100.", "PBEsol points that relax a cluster, with the search for lower states (first steps chosen on PET-MAD-S v1.6.0, corrected to them), in the DFT code (70 atoms): 25 s on one H100.", "PBEsol points that relax a cluster, with the search for lower states, in the DFT code (70 atoms): 18 s on one H100.", "r²SCAN+rVV10 points that relax a cluster, with the search for lower states (first steps chosen on PET-OMat-S v1.0.0, corrected to them), in the DFT code (70 atoms): 42 s on one H100.", "RPBE points that relax a cluster, with the search for lower states (first steps chosen on PET-OMat-S v1.0.0, corrected to them), in the DFT code (70 atoms): 29 s on one H100.", "PBEsol single points of a cluster lifted off its slab, with the search for lower states, in the DFT code, 2 runs (6 atoms): 8 to 12 s each on one H100.", "r²SCAN+rVV10 points that relax a cluster, with the search for lower states (first steps chosen on PET-MAD-S v1.6.0, corrected to them), in the DFT code (70 atoms): 34 s on one H100.", "RPBE points that relax a cluster, with the search for lower states (first steps chosen on PET-MAD-S v1.6.0, corrected to them), in the DFT code (70 atoms): 27 s on one H100."]}